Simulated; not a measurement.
{"property": "nucleation of a metal on a surface: a small cluster, flat against heaped", "metal": "Cu", "atoms": 2, "substrate": "Cu(111)", "series": ["Cu clusters on Cu(111), by the number of atoms", "Clusters of 2 atoms on Cu(111), by the metal", "Clusters of 2 Cu atoms, by the substrate"], "slab": "The slab was cut from the bulk crystal, and its lowest 32 atoms are held. Its cell has 64 atoms.", "method": "Plane-wave PAW DFT, with a dipole correction, a 3×3 k-mesh and 0.15 eV of Gaussian smearing, from which the energies are extrapolated to none. r²SCAN+rVV10 (cutoff 450 eV) chose the structures. RPBE (420 eV) and PBEsol (420 eV) relaxed those again wherever they give a value, with no wider search. Each of these has its own lattice constant. In the DFT code each final energy had a search for lower electronic states with collinear spins, which doesn't try every magnetic order. There is no spin–orbit, zero-point or thermal term, and no vibrations were calculated. The free atom is in each method's lowest state, which needn't be the real atom's.", "search": "The learned potentials PET-MAD-S v1.6.0 and PET-OMat-S v1.0.0 (with D3) relaxed 200 random, grown and altered starts, and any that split or came within 4.3 Å of its periodic image was dropped. r²SCAN+rVV10 at 450 eV on a 2×2 k-mesh shifted off Γ began to relax 10 of their low structures, and went on with 7, of which 3 had the full settings. A potential also chose some of the relaxations' steps, but every structure here ends on DFT's own forces (at most 0.06 eV/Å, or 0.08 in the other relaxed methods).", "definitions": "A cluster is heaped if an atom sits on top of others, or stands over 1.2 Å above one and clearly further from the slab, so an upright one counts. Any other is called flat, and can be tilted, puckered or even three-dimensional. Either may be a saddle. One under which a bond of the slab has parted counts apart, as reacted. Reactions, alloying and defects weren't searched for. But for their difference, the energies are of the lower of flat and heaped, and a positive binding is a gain.", "known_errors": "This method missed our own marks against measurements. In r²SCAN+rVV10, dimers' binding on metals had a median error of 47% (0.09 eV; always guessing the measured median gives 34%), too strong in 6 of 14, with the right sign in 10 of 11 changes over 0.1 eV. Lone atoms' binding, nearly all on metals, had a median error of 26% (0.53 eV; always guessing the measured median gives 15%), too strong in 21 of 26, with the right sign in 48 of 62 changes over 0.1 eV. Whether the flat cluster of six is the lower gave the observed wetting in 50 of 59 pairs, and wrongly said 'wets' in 9 and 'does not wet' in 0, while guessing that metals alone are wetted gets 50. No nitride, silica or passivated face was among these. A search of twice the effort from another seed, on 25 random pairs of this sort, ended over 0.1 eV lower for 8 of 129 structures and as much higher for 1 (by at most 1.2 eV, or 11% of that one's binding against free atoms). It found 6 forms that the first hadn't, and missed 3. With a denser mesh (and a metal one layer thicker) or a wider sheet, the binding per atom of 12 clusters of four against free atoms moved by at most 0.09 eV (2%). Heaped less flat moved by at most 0.11 eV (10% of its mean size), but for one case whose new search missed the lowest heap, by 2.0 eV.", "energies_eV": {"binding per atom, against lone adatoms": {"r²SCAN+rVV10": 0.12, "RPBE": 0.07, "PBEsol": 0.12}, "binding of the last atom, against a lone adatom": {"r²SCAN+rVV10": 0.23, "RPBE": 0.14, "PBEsol": 0.24}, "energy per atom over the bulk metal": {"r²SCAN+rVV10": 0.83, "RPBE": 0.63, "PBEsol": 0.84}, "binding per atom, against free atoms": {"r²SCAN+rVV10": 3.3, "RPBE": 2.41, "PBEsol": 3.24}}, "agreement_on_the_sign": {"binding per atom, against lone adatoms": "all 3 methods agree"}, "forms_not_found": {"heaped": "Of the heaped structures that r²SCAN+rVV10 followed, 4 became flat."}, "structures_in_r²SCAN+rVV10": {"surface_cell_ang": [[10.07, 0.0], [5.04, 8.72]], "flat": {"shape": "a line", "raised_atoms": 0, "distances_between_neighbours_ang": [2.43], "each_atom's_nearest_in_the_slab_ang": ["Cu 2.36, Cu 2.37, Cu 2.39", "Cu 2.36, Cu 2.37, Cu 2.39"], "heights_over_the_clean_slab's_highest_atom_but_H_ang": [1.84, 1.84], "largest_move_of_a_slab_atom_but_H_ang": 0.05, "bader_charge_e": 0.05, "atoms'_Hirshfeld_moments_muB": [0.0, 0.0], "moment_of_the_cell_muB": 0.0, "work_function_eV": 4.36, "binding_within_the_cluster_lifted_off_and_frozen_eV": 2.05, "binding_of_that_frozen_cluster_to_the_slab_eV": 4.55, "distance_to_its_periodic_image_ang": 7.6, "atoms_from_its_middle_ang": ["Cu -0.61 -1.05 0.00", "Cu 0.61 1.05 0.00"], "nearest_slab_atoms_ang": ["Cu -0.65 0.37 -1.88", "Cu 0.67 -1.85 -1.84", "Cu 1.93 0.34 -1.84", "Cu 0.64 2.57 -1.85", "Cu -1.90 -1.84 -1.85"]}}, "lone_adatom": {"binding_against_the_free_atom_eV": {"r²SCAN+rVV10": 3.19, "RPBE": 2.34, "PBEsol": 3.11}, "in_r²SCAN+rVV10": {"each_atom's_nearest_in_the_slab_ang": ["Cu 2.35, Cu 2.35, Cu 2.35"], "heights_over_the_clean_slab's_highest_atom_but_H_ang": [1.81], "largest_move_of_a_slab_atom_but_H_ang": 0.04, "bader_charge_e": 0.04, "atoms'_Hirshfeld_moments_muB": [0.0], "moment_of_the_cell_muB": 0.0, "work_function_eV": 4.52}}, "free_atom's_unpaired_electrons": {"r²SCAN+rVV10": 1.0, "RPBE": 1.0, "PBEsol": 1.0}, "bulk_metal_cohesive_energy_eV": {"r²SCAN+rVV10": 4.14, "RPBE": 3.04, "PBEsol": 4.08}, "clean_slab_in_r²SCAN+rVV10": {"work_function_eV": 4.93}, "run_times": ["search for a cluster's structures on the learned potential PET-MAD-S v1.6.0, 2 runs (65 to 66 atoms): 135 to 177 s each on 8 vCPUs (AMD EPYC, Intel Xeon).", "search for a cluster's structures on the learned potential PET-OMat-S v1.0.0, 2 runs (65 to 66 atoms): 75 to 164 s each on 8 vCPUs (AMD EPYC).", "r²SCAN+rVV10 points of a first look at a cluster (first steps chosen on PET-MAD-S v1.6.0, corrected to them), in the DFT code, 5 runs (65 to 66 atoms): 62 to 96 s each on 8 vCPUs (AMD EPYC).", "r²SCAN+rVV10 points of a first look at a cluster (first steps chosen on PET-OMat-S v1.0.0, corrected to them), in the DFT code, 10 runs (65 to 66 atoms): 68 to 138 s each on 8 vCPUs (AMD EPYC, Intel Xeon).", "r²SCAN+rVV10 points that relax a cluster (first steps chosen on PET-OMat-S v1.0.0, corrected to them), in the DFT code, 3 runs (66 atoms): 252 to 416 s each on 8 vCPUs (AMD EPYC, Intel Xeon).", "r²SCAN+rVV10 points that relax a cluster, with the search for lower states (first steps chosen on PET-MAD-S v1.6.0, corrected to them), in the DFT code, 4 runs (65 to 66 atoms): 382 to 501 s each on 16 vCPUs (AMD EPYC).", "r²SCAN+rVV10 points that relax a cluster, with the search for lower states (first steps chosen on PET-OMat-S v1.0.0, corrected to them), in the DFT code (66 atoms): 771 s on 16 vCPUs (AMD EPYC).", "RPBE points that relax a cluster, with the search for lower states (first steps chosen on PET-MAD-S v1.6.0, corrected to them), in the DFT code, 2 runs (65 to 66 atoms): 187 to 283 s each on 16 vCPUs (AMD EPYC).", "PBEsol points that relax a cluster, with the search for lower states (first steps chosen on PET-MAD-S v1.6.0, corrected to them), in the DFT code, 2 runs (65 to 66 atoms): 186 to 219 s each on 16 vCPUs (AMD EPYC).", "r²SCAN+rVV10 single points of a cluster lifted off its slab, with the search for lower states, in the DFT code (2 atoms): 50 s on 8 vCPUs (AMD EPYC).", "r²SCAN+rVV10 relaxation of a bulk metal in the DFT code (1 atoms): 8 s on 8 vCPUs (AMD EPYC).", "r²SCAN+rVV10 relaxation of a clean slab (64 atoms): 299 s on 16 vCPUs (AMD EPYC).", "test of whether clusters break a slab's bonds, on the learned potential PET-MAD-S v1.6.0 (68 atoms): 73 s on 4 vCPUs (Intel Xeon).", "test of whether clusters break a slab's bonds, on the learned potential PET-OMat-S v1.0.0 (68 atoms): 43 s on 4 vCPUs (Intel Xeon).", "RPBE relaxation of a bulk metal in the DFT code (1 atoms): 6 s on 8 vCPUs (AMD EPYC).", "RPBE relaxation of a clean slab, 2 runs (64 atoms): 15 to 170 s each on 16 vCPUs (AMD EPYC).", "PBEsol relaxation of a bulk metal in the DFT code (1 atoms): 7 s on 8 vCPUs (AMD EPYC).", "PBEsol relaxation of a clean slab, 2 runs (64 atoms): 14 to 159 s each on 16 vCPUs (AMD EPYC).", "r²SCAN+rVV10 single point of a clean slab, with the search for lower states, in the DFT code (64 atoms): 285 s on 16 vCPUs (AMD EPYC).", "r²SCAN+rVV10 states of a free atom in the DFT code (1 atoms): 31 s on 8 vCPUs (AMD EPYC).", "RPBE single point of a clean slab, with the search for lower states, in the DFT code (64 atoms): 152 s on 16 vCPUs (AMD EPYC).", "RPBE states of a free atom in the DFT code (1 atoms): 11 s on 8 vCPUs (AMD EPYC).", "PBEsol single point of a clean slab, with the search for lower states, in the DFT code (64 atoms): 147 s on 16 vCPUs (AMD EPYC).", "PBEsol states of a free atom in the DFT code (1 atoms): 11 s on 8 vCPUs (AMD EPYC)."]}